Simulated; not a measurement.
{"capacitor": "A film of wurtzite AlN (0001), 8 cation planes thick, at the polar bulk's lattice, between Ti-ended TiB₂(0001) electrodes", "model": "It's a periodic stack at 0 K, which starts as one domain with abrupt, coherent interfaces, though the search may move their outermost anions. One slab of the electrode joins the film's top to the next image's bottom, which shorts the capacitor. The cell's area is 8.3 Å², each plane has 1 of the film's cations, and the electrodes are strained onto it. Unless a change is named, the film starts stoichiometric, in whole bilayers. Polarisation is counted from the flat, layered form's, so it points to the metal-polar face.", "method": "Plane-wave PAW DFT in VASP 6.6.1 at 520 eV, with 16 irreducible k-points, Gaussian smearing of 0.15 eV and no spin. For each face the learned potential PET-MAD proposed structures, from a basin-hopping search of the registry and the outermost atoms' places, at one orientation of the electrode. Where it found several low ones, they were ranked by three DFT steps each, in a film of 6 cation planes whose middle was held as in the bulk. The whole stack's atoms and its third cell vector were then relaxed in r²SCAN+rVV10, with PET-MAD proposing the steps. Every other method is a single point on that structure. A barrier is the distance from the Fermi level to the film's band edge, extrapolated to its outermost cations along the straight line of the electrostatic potential at its middle's atoms, whose slope is the field. In a polar (001) fluorite that line is fitted with a tail from each face, which falls to 31% a plane, so its field is the one that the middle would have without the faces' distortions. r²SCAN+rVV10's edges are those of a crystal that repeats the film's middle, on a Γ-centred mesh and without spin–orbit coupling. Each other method's edges are those, moved by its difference from r²SCAN+rVV10 in the bulk. r²SCAN+rVV10, PBEsol, LDA and RPBE, whose gaps are too small, are each self-consistent in the whole stack, as is TASK, whose gap is wider. The values with HSE06's edges keep r²SCAN+rVV10's potential and Fermi level in the stack. Here HSE06 is also self-consistent in the whole stack, electrode included, on a coarser mesh of 6 irreducible k-points. Its difference from r²SCAN+rVV10 on that mesh is added to r²SCAN+rVV10's values on the usual one. A hybrid isn't reliable in metals, so neither HSE06 value is a reference for the other. As a second code, Quantum ESPRESSO 7.5 repeats PBEsol on the same structure and k-points, with PseudoDojo's norm-conserving pseudopotentials at 84 Ry.", "known_errors": "These ideal interfaces miss our marks against measured ones, which are rough, oxidised and full of defects. Our 52 barriers with HSE06's edges are a mean of 0.6 eV (28%) off, counting three that we couldn't calculate as wholly wrong, and their changes between electrodes 0.47 eV (94%), with 71% of signs right. In GaN the Fermi level always came out too near the valence band, by up to 1.2 eV. In our own tests, HSE06 in the whole stack differed from its edges alone by a mean of 0.15 eV, and by up to 0.7 (25%). An electrode twice as thick moved two stacks' barriers by up to 0.07 eV (3%), and Quantum ESPRESSO matched VASP's PBEsol barriers to a mean of 0.01 eV (under 1%). Faces of nearly the same energy can have very different barriers, and the search can miss a lower one. Between HfO₂, Hf₀.₅Zr₀.₅O₂ and ZrO₂ on one electrode, beyond the usual shift between those films, 30% of the barriers differed by over 0.25 eV (14% of their mean), and the worst by 2.5 eV, which can reverse the change on switching. So such a difference may come from the face that was found, and not from the film or electrode.", "numerical_checks": "The relaxation took 4 DFT points, and left a largest force of 0.023 eV/Å. A single point with spin ended with no moment over 0.05 µB. A finer k-mesh moves PBEsol's barriers by up to 0.012 eV (0.3% of its gap), and the voltage across the film from 1.866 to 1.884 V (by 1%).", "the_film's_bulk": {"lattice": "stress-free", "atoms_in_its_cell": 4, "that_cell's_r²SCAN+rVV10_edges_A": [3.101, 3.101, 4.968], "angles_deg": [90.0, 90.0, 120.0], "gaps_eV": {"r²SCAN+rVV10": 4.93, "PBEsol": 4.22, "LDA": 4.32, "RPBE": 4.34, "TASK": 6.01, "HSE06": 5.67}, "the_polar_phase's_r²SCAN+rVV10_polarisation_across_the_film_uC_per_cm2": 135.2, "its_PBEsol_optical_permittivity": 4.7}, "the_electrodes": {"crystal": "AlB₂-type TiB₂", "face": "Ti-ended TiB₂(0001)", "r²SCAN+rVV10_bulk_a_b_c_A": [3.023, 3.023, 3.215], "principal_strains_to_fit_the_film_percent": [2.6, 2.6], "atomic_planes": 7, "atoms_in_its_first_plane": {"Ti": 1}}, "outcome_polarised_upwards": "It stays polar, with 104% of the bulk's polarisation across its middle.", "barriers_at_the_bottom_and_top_eV": {"HSE06's edges on r²SCAN+rVV10's line-up": {"for_electrons": [0.8, 2.75], "for_holes": [4.92, 2.97]}, "r²SCAN+rVV10": {"for_electrons": [0.71, 2.66], "for_holes": [4.27, 2.32]}, "PBEsol": {"for_electrons": [0.37, 2.24], "for_holes": [3.9, 2.03]}, "LDA": {"for_electrons": [0.49, 2.33], "for_holes": [3.88, 2.04]}, "RPBE": {"for_electrons": [0.45, 2.31], "for_holes": [3.94, 2.08]}, "TASK": {"for_electrons": [1.36, 3.42], "for_holes": [4.7, 2.64]}, "HSE06 in the whole stack": {"for_electrons": [0.88, 2.86], "for_holes": [4.84, 2.86]}, "PBEsol in Quantum ESPRESSO": {"for_electrons": [0.35, 2.23], "for_holes": [3.91, 2.02]}}, "upward_field_in_the_film_MV_per_cm": {"r²SCAN+rVV10": 11.2, "PBEsol": 10.7, "LDA": 10.6, "RPBE": 10.7, "TASK": 11.8, "HSE06 in the whole stack": 11.3, "PBEsol in Quantum ESPRESSO": 10.8}, "barriers_on_the_coarser_mesh_eV": {"r²SCAN+rVV10": {"for_electrons": [0.71, 2.56], "for_holes": [4.27, 2.42]}, "HSE06": {"for_electrons": [0.89, 2.76], "for_holes": [4.83, 2.96]}}, "run_times": ["search for an interface's structure with the learned potential PET-MAD, 2 runs (18 atoms): 76 to 91 s each on 32 vCPUs (AMD EPYC, Intel Xeon).", "first relaxation of a capacitor with the learned potential PET-MAD, 3 runs (22 to 26 atoms): 11 to 15 s each on 8 vCPUs (AMD EPYC, Intel Xeon).", "PBEsol single points of a capacitor, and of a crystal that repeats its film's middle, in Quantum ESPRESSO (26 atoms): 146 s on 32 vCPUs (AMD EPYC)."]}